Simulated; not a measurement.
{"series": "Local modes of N_i–N_i in monoclinic HfO₂, by charge", "what_changes": "the charge", "about": "These values are gathered from the members' own records, and the series may have further members that aren't given here. A pair of members is compared in the methods that have both. The methods disagree on it if two put it in opposite orders, each by more than any stated margin, and it's otherwise too close to tell if one is within that margin. Signs are counted likewise. A percentage is null where the mean size is within the margin. Agreement between methods doesn't show that they're right.", "quantities": [{"quantity": "the harmonic wavenumber of the highest local vibrational mode of the defect's light atoms and their neighbours, in cm⁻¹", "methods_and_checks": ["Plane-wave PAW DFT in VASP, by finite displacements, in cells of 64 to 224 sites. Each method relaxes the defect itself, on one fixed lattice. A mode counts as local only outside the host's phonon bands, so a defect with none may still vibrate faster than one whose mode lies in a gap between them. Another method's value is for the mode that is highest in r²SCAN, though it may not be that method's own highest. It's r²SCAN's value times their ratio, which may be from a smaller cell or fewer k-points. A small v is a vacancy. For modes of heavier atoms, r²SCAN passed a check against 45 measured lines in semiconductors, with none in an oxide. It found no mode for one. Its harmonic values of the rest were 2.0% off on average and 9% at worst, and its changes between defects in one host were 8% off, with the right sign in 269 of the 270 that were over 3%. HSE06 was about 2% off, and PBEsol and RPBE 3 to 4% too low."], "members": [{"member": "-2", "note": "In r²SCAN it lies 93% above the host's phonon bands. The light atom with the largest share is N (50%), which is nearest to N at 1.23 Å and Hf at 2.28 Å.", "r²SCAN": 1585.0, "HSE06": 1667.0, "PBEsol": 1549.0}, {"member": "-1", "note": "In r²SCAN it lies 148% above the host's phonon bands. The light atom with the largest share is N (50%), which is nearest to N at 1.15 Å and Hf at 2.12 Å.", "r²SCAN": 2032.0, "HSE06": 2138.0, "PBEsol": 1970.0, "RPBE": 1960.0}, {"member": "0", "note": "In r²SCAN it lies 157% above the host's phonon bands. The light atom with the largest share is N (50%), which is nearest to N at 1.13 Å and Hf at 2.35 Å.", "r²SCAN": 2112.0, "HSE06": 2303.0, "PBEsol": 1954.0, "RPBE": 2013.0}, {"member": "+2", "note": "In r²SCAN it lies 105% above the host's phonon bands. The light atom with the largest share is N (52%), which is nearest to N at 1.22 Å and O at 1.31 Å.", "r²SCAN": 1681.0, "HSE06": 1777.0, "PBEsol": 1648.0, "RPBE": 1640.0}, {"member": "+4", "note": "In r²SCAN it lies 25% above the host's phonon bands. The light atom with the largest share is N (42%), which is nearest to O at 1.41 Å and O at 1.42 Å.", "r²SCAN": 1028.0, "HSE06": 1082.0, "PBEsol": 1002.0, "RPBE": 996.0}], "agreement": {"margin": 10.0, "all methods": {"on_each_member's_sign": {"agree": 5, "disagree": 0}, "on_each_pair's_order": {"agree": 9, "disagree": 1}}, "HSE06 against r²SCAN": {"on_each_member's_sign": {"agree": 5, "disagree": 0}, "on_each_pair's_order": {"agree": 10, "disagree": 0}, "mean_difference": 106.0, "mean_absolute_difference_as_percent_of_the_mean_size": 6.3, "mean_absolute_difference_in_changes_between_members_as_percent_of_their_mean_size": 11.4}, "PBEsol against r²SCAN": {"on_each_member's_sign": {"agree": 5, "disagree": 0}, "on_each_pair's_order": {"agree": 9, "disagree": 1}, "mean_difference": -63.0, "mean_absolute_difference_as_percent_of_the_mean_size": 3.7, "mean_absolute_difference_in_changes_between_members_as_percent_of_their_mean_size": 11.2}, "RPBE against r²SCAN": {"on_each_member's_sign": {"agree": 4, "disagree": 0}, "on_each_pair's_order": {"agree": 6, "disagree": 0}, "mean_difference": -61.0, "mean_absolute_difference_as_percent_of_the_mean_size": 3.6, "mean_absolute_difference_in_changes_between_members_as_percent_of_their_mean_size": 6.4}}}]}